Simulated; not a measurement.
{"formula": "FrTlF2", "space_group": "C2/m", "property": "elastic stiffness", "method": {"name": "r²SCAN, from the stresses under small strains with the atoms relaxed, at 0 K", "program": "dft", "known_error": "In our tests of r²SCAN on semiconductors and insulators without moments, the bulk modulus was typically 6% from the measured one (167 crystals), and the shear modulus 4%, mostly too high (57)."}, "notes": ["The values leave out spin–orbit coupling.", "The remaining notes are on the crystal's structure and ground state.", "Nearly all the compounds of Fr from which the hull is built are copies of like elements' compounds, so a missing competing phase is likelier than usual.", "Without spin–orbit coupling, the gap in r²SCAN of a halide of Tl or Pb is typically about 10% too narrow.", "With spin–orbit coupling a gap in r²SCAN is usually too narrow, so it needn't be nearer the real one than the gap without."], "caution": "Some of these results are doubtful; see the notes after them.", "values": {"bulk_modulus_GPa": null, "shear_modulus_GPa": null, "young_modulus_GPa": null, "poisson_ratio": null, "elastically_stable": null, "elastic_constants_GPa": null, "density_g_per_cm3": 7.29}, "structure": {"cell": {"a": 13.565, "b": 5.528, "c": 6.355, "beta": 117.13}, "sites": [["Fr", "4i", 0.1124, 0, 0.3614], ["Tl", "4i", 0.3597, 0, 0.0923], ["F", "4i", 0.1568, 0, 0.8948], ["F", "4i", 0.3469, 0, 0.4459]], "relaxed_in": "r²SCAN", "starting_structure": "a guess, made by putting other elements into another crystal's structure, with its cell estimated from like compounds, by learned potentials and a fit to DFT's volumes"}, "ground_state": {"method": "r²SCAN", "program": "dft", "energy_above_hull_meV_per_atom": 10, "magnetic_order": "none"}, "notes_on_the_results": {"notes": ["A strain of about 1% moves atoms by up to 0.26 Å, too far for the stresses to be taken as linear in it, so there are no reliable elastic constants. The crystal is very soft along that motion, or unstable. Atoms of the site F1, counting that element's sites in the structure's order, move furthest, one of them roughly along b, under the strain ε₂ = +1%, ε₄ = −1.5% (x along a and y in the plane of a and b).", "A linear fit to the stresses all the same gives, in GPa, C₁₁ = 21.1, C₁₂ = 10.6, C₁₃ = 6.7, C₂₂ = 18.9, C₂₃ = 15.4, C₃₃ = 25.5, C₄₄ = 7.1, C₅₅ = 5.7, C₆₆ = 2.8, C₁₅ = −1.3, C₂₅ = 1.3, C₃₅ = −2.6, C₄₆ = 2.7 (atoms relaxed under strains of about 1%, x along a and y in the plane of a and b). Hill's mean of those gives a bulk modulus of 14.3 GPa and a shear modulus of 4.2 GPa. These numbers may be far off, and don't count as results."]}, "run_times": {"this_property": ["r²SCAN relaxation in a fixed cell for the elastic constants, 8 runs (8 atoms, 96 k-points): from 28 s (6 steps) to 77 s (13 steps) on 16 vCPUs, summing to 5.9 min."]}}